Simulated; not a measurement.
{"material": "Fm-3m Na₂S(111) on P6₃/mmc BaAgP(0001)", "family": "junctions of semiconductors and insulators", "design": {"substrate": "BaAgP", "film": "Na2S", "fit": 1}, "method": "One abrupt interface between two stoichiometric slabs in vacuum, at 0 K, with the film strained to the substrate. Indices are on the axes of each space group's standard setting. Each crystal was relaxed beforehand in r²SCAN+rVV10 in VASP. The learned potential PET-MAD ranked its faces and endings, and with D3 chose the arrangement, and but for magnetic metals and some other magnets set the film's thinning and inner displacements and each slab's far face, which DFT holds as they are. r²SCAN+rVV10 in our DFT code (PAW, 480 eV, dipole correction) relaxed up to 6 Å on each side of the interface, and the same atoms of each slab alone, for up to three pairs of endings. The values are those of the pair with the highest work of separation less the cost of its two cuts, which is the potential's less what the bare slabs gain in DFT. Band edges are those of the unstrained bulk crystals in HSE06, plus any spin–orbit shift from r²SCAN in VASP, lined up by the atoms' potentials in each slab's middle, and followed to the interface along any field there.", "check_against_measurements": {"summary": "The valence offsets were compared with published measurements on 103 pairs, whatever face was measured, and the conduction offsets on 40, many of them derived from measured gaps. They were 0.91 and 0.93 eV off (root mean square). Half of the valence offsets were within 0.38 eV, but 19 missed by over 1 eV, and the worst by 3.9 eV. Sorted afterwards, those with a face that is said to be made neutral by a partly filled plane, or with a warning of a field, did no better than predicting no change, and those with a gap of over 6 eV were about 1.2 eV off. The work and the dipole are unchecked. About a fifth of the library was added after this comparison: most of its magnets, ordered alloys and semimetals, every crystal of over 24 atoms, and those with Pr, Nd or a noble gas.", "properties": {"valence offset": {"bar": "missed, with a mean error in a change of 0.92 eV, against a bar of 0.35 and 1.76 for predicting no change", "least_change_taken_as_resolved": "0.95 eV"}, "conduction offset": {"bar": "missed, with a mean error in a change of 0.70 eV, against a bar of 0.35 and 1.42 for predicting no change", "least_change_taken_as_resolved": "0.95 eV"}}}, "known_limit": "Our DFT code often warns that a k-mesh, which is shifted off Γ, lacks the crystal's symmetry. For 107 bulk crystals with that warning, the HSE06 gaps were within 0.1 eV of VASP's. Its effect on the slabs is untested.", "warnings": ["Nothing tests how far the two crystals would react in time, or whether this interface could be grown. Other faces, endings or oxygen contents can give very different values."], "caution": "Some of these results are doubtful; see the notes after them.", "substrate": {"formula": "BaAgP", "space_group": "P6_3/mmc", "lattice_lengths_A": [4.484, 4.484, 8.865], "face": "(0001)", "cells_in_the_ending": 2, "outer_planes_before_relaxing": "Ba, Ag₂P₂ at 2.2 Å", "on_the_relaxed_bare_face": "each element's outermost atom lies at a depth of 0.0 Å for Ba, 1.6 Å for Ag and 1.7 Å for P", "hse06_gap_eV": 0.73, "r2scan_rvv10_gap_without_spin_orbit_coupling_eV": 0.39, "spin_orbit_coupling_included": true, "bare_ionisation_energy_eV": 1.51, "bare_electron_affinity_eV": 0.77}, "film": {"formula": "Na2S", "space_group": "Fm-3m", "lattice_lengths_A": [6.476, 6.476, 6.476], "face": "(111)", "cells_in_the_ending": 1, "outer_planes_before_relaxing": "Na, S at 0.9 Å, Na at 1.9 Å", "on_the_relaxed_bare_face": "each element's outermost atom lies at a depth of 0.0 Å for Na and 0.9 Å for S", "note": "The lattice lengths are the unstrained crystal's, and the bare levels the strained film's.", "hse06_gap_eV": 3.59, "r2scan_rvv10_gap_without_spin_orbit_coupling_eV": 3.07, "spin_orbit_coupling_included": false, "bare_ionisation_energy_eV": 4.41, "bare_electron_affinity_eV": 0.83}, "fit": "2 cells of Na₂S(111) on 2 of BaAgP(0001), with [10-1] along [11-20], in 34.8 Å² and 60 atoms; the film is strained by −2.1% and −2.1% in the plane and +1.4% along its normal", "values": {"valence_offset_eV": -2.99, "conduction_offset_eV": -0.14, "work_of_separation_J_per_m2": 0.92, "shortest_distance_across_A": 2.94, "interface_dipole_eV": -0.09, "alignment": "between types I and II, as the two conduction edges are nearly level"}, "standard_errors": {}, "definitions": {"valence_offset_eV": "The film's valence edge less the substrate's.", "conduction_offset_eV": "The film's conduction edge less the substrate's.", "work_of_separation_J_per_m2": "The energy to part the interface into two relaxed slabs, with the film still strained.", "shortest_distance_across_A": "The shortest distance between an atom of the substrate and one of the film.", "interface_dipole_eV": "How far joining raises the film's levels against the substrate's, from where a common vacuum level puts them."}, "search": ["the learned potential PET-MAD, with D3's dispersion, relaxed 32 placings, and has a work of separation of 1.05 J/m² for this one", "BaAgP(0001) is made neutral by a partly filled outer plane, and ends, before relaxing and in 2 cells of its face, in Ba, Ag₂P₂ at 2.2 Å", "Na₂S ends, before relaxing and in one cell of its face, in Na, S at 0.9 Å, Na at 1.9 Å"], "other_endings": [], "bonding": "shortest distance across 2.94 Å (Na–P, the film's atom first); contacts within 1.17 times their covalent radii and 0.7 Å of both atoms' shortest: Na–P 5.7 per nm² at 2.94–3.10 Å, Na–Ag 8.6 per nm² at 3.01–3.24 Å, S–Ba 8.6 per nm² at 3.08–3.42 Å, Na–Ba 5.7 per nm² at 3.21 Å", "structure": {"cell_A": [[4.484, 0.0, 0.0], [0.0, 7.766, 0.0], [0.0, 0.0, 53.76]], "symbols": "Ba Ag P Ag P Ba Ba Ag P Ag P Ba Ba Ag P Ag P Ba Ba Ag P Ag P Ba Ba Ag P Ag P Ba Na S Na Na S Na Na S Na Na S Na Na S Na Na S Na Na S Na Na S Na Na S Na Na S Na", "substrate_atoms": 30, "positions_from_the_learned_potential_A": [[4.48, 0.08, 7.0], [2.24, 1.42, 8.91], [2.24, 6.47, 8.7], [4.48, 5.01, 8.65], [4.48, 2.54, 9.05], [4.48, 7.72, 11.07], [2.24, 3.93, 11.04], [2.24, 6.47, 13.27], [2.24, 1.29, 13.27], [4.48, 2.59, 13.27], [0.0, 5.18, 13.27], [0.0, 0.0, 15.49], [2.24, 3.88, 15.49], [2.24, 1.29, 17.7], [2.24, 6.47, 17.7], [0.0, 5.18, 17.7], [4.48, 2.59, 17.7], [0.0, 0.0, 19.92], [2.24, 3.88, 19.92], [2.24, 6.47, 22.14], [2.24, 1.29, 22.14], [4.48, 2.59, 22.14], [0.0, 5.18, 22.14], [4.48, 7.74, 24.35], [2.24, 3.91, 24.37], [2.24, 1.2, 26.51], [2.24, 6.46, 26.64], [0.0, 5.27, 26.69], [4.48, 2.59, 26.44], [2.25, 3.6, 28.6], [0.0, 2.59, 46.76], [2.24, 3.89, 45.86], [0.01, 5.18, 44.85], [2.23, 3.89, 43.01], [4.48, 5.18, 42.05], [4.48, 2.6, 41.08], [4.48, 5.18, 39.22], [4.48, 2.6, 38.26], [2.24, 3.89, 37.29], [4.48, 2.6, 35.43], [2.24, 3.89, 34.46], [4.48, 5.21, 33.47], [2.24, 3.81, 31.78], [2.25, 1.27, 30.59], [4.48, 0.38, 28.36], [2.24, 6.48, 46.76], [0.0, 0.0, 45.86], [2.25, 1.3, 44.85], [4.47, 0.01, 43.01], [2.24, 1.3, 42.05], [2.24, 6.48, 41.08], [2.24, 1.3, 39.22], [2.24, 6.48, 38.26], [4.48, 0.01, 37.29], [2.24, 6.48, 35.43], [4.48, 0.01, 34.43], [2.24, 1.27, 33.5], [0.0, 0.1, 31.65], [4.48, 5.18, 30.57], [2.23, 6.57, 29.68]], "relaxed_positions_A": [[4.48, 0.08, 7.0], [2.24, 1.42, 8.91], [2.24, 6.47, 8.7], [4.48, 5.01, 8.65], [4.48, 2.54, 9.05], [4.48, 7.72, 11.07], [2.24, 3.93, 11.04], [2.24, 6.47, 13.27], [2.24, 1.29, 13.27], [4.48, 2.59, 13.27], [0.0, 5.18, 13.27], [0.0, 0.0, 15.49], [2.24, 3.88, 15.49], [2.24, 1.29, 17.7], [2.24, 6.47, 17.7], [0.0, 5.18, 17.7], [4.48, 2.59, 17.7], [0.0, 0.0, 19.92], [2.24, 3.88, 19.92], [2.24, 6.47, 22.14], [2.24, 1.29, 22.14], [4.48, 2.59, 22.14], [0.0, 5.18, 22.14], [4.48, 7.74, 24.34], [2.24, 3.9, 24.36], [2.24, 1.21, 26.5], [2.24, 6.45, 26.66], [-0.0, 5.25, 26.68], [4.48, 2.58, 26.43], [2.24, 3.59, 28.61], [0.0, 2.61, 46.82], [2.25, 3.9, 45.92], [0.01, 5.19, 44.92], [2.23, 3.9, 43.07], [4.48, 5.2, 42.11], [4.48, 2.61, 41.15], [4.48, 5.2, 39.29], [4.48, 2.61, 38.32], [2.24, 3.9, 37.35], [4.48, 2.61, 35.5], [2.24, 3.9, 34.53], [4.48, 5.23, 33.51], [2.24, 3.83, 31.81], [2.24, 1.3, 30.67], [4.48, 0.29, 28.29], [2.24, 6.49, 46.82], [0.0, 0.02, 45.92], [2.25, 1.31, 44.92], [4.48, 0.02, 43.07], [2.24, 1.31, 42.11], [2.24, 6.49, 41.15], [2.24, 1.31, 39.29], [2.24, 6.49, 38.32], [4.48, 0.02, 37.35], [2.24, 6.49, 35.5], [4.48, 0.02, 34.51], [2.24, 1.28, 33.54], [-0.0, 0.13, 31.67], [4.48, 5.19, 30.63], [2.24, 6.59, 29.76]], "largest_force_eV_per_A": 0.07}, "notes_on_the_results": {"warnings": ["Alone, the slab of BaAgP has states deep in its gap, as a face that isn't fully reconstructed does. Its bare levels, the dipole and the work may therefore be far from a real surface's, and so may the line-up where the crystals hardly bond.", "The joined cell has rearranged, moving an atom of Na in Na₂S by 2.8 Å, and another search could end elsewhere."]}, "run_times": ["structure search with the learned potential PET-MAD and D3 (60 atoms): 151 s on 16 vCPUs (AMD EPYC).", "r²SCAN+rVV10 potentials and edges of a bulk crystal in our DFT code, 2 runs (3 to 6 atoms): 4 to 8 s each on 16 vCPUs (AMD EPYC).", "HSE06 band edges of a bulk crystal in our DFT code, 2 runs (3 to 6 atoms): 6 to 8 s each on 16 vCPUs (AMD EPYC).", "r²SCAN+rVV10 relaxation of a slab in our DFT code, 3 runs (30 to 60 atoms): 22 to 102 s each on 16 vCPUs (AMD EPYC, Intel Xeon).", "r²SCAN+rVV10 single point of a slab in our DFT code, 2 runs (30 to 60 atoms): 97 to 467 s each on 16 vCPUs (AMD EPYC, Intel Xeon).", "r²SCAN+rVV10 single point of a slab in our DFT code (30 atoms): 27 s on 16 vCPUs (Intel Xeon)."]}